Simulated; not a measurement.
{"property": "nucleation of a metal on a surface: a small cluster", "metal": "Mo", "atoms": 3, "substrate": "bare bixbyite In₂O₃(111)", "series": ["Mo clusters on bare bixbyite In₂O₃(111), by the number of atoms", "Clusters of 3 atoms on bare bixbyite In₂O₃(111), by the metal", "Clusters of 3 Mo atoms, by the substrate"], "slab": "The slab was cut from the bulk crystal, with 3 trilayers, of which the lowest is held. Its back is bare and relaxed. Its cell has 120 atoms. A metal can give electrons to this oxide's low empty band. Its energies would then depend more on the cell, the k-mesh and any self-trapping, which weren't tested here.", "method": "Plane-wave PAW DFT, with a dipole correction, a 2×2 k-mesh and 0.03 eV of Gaussian smearing, from which the energies are extrapolated to none. r²SCAN+rVV10 (cutoff 570 eV) chose the structures. PBEsol (510 eV) and rev-vdW-DF2 (510 eV) relaxed those again wherever they give a value, with no wider search. All are on r²SCAN+rVV10's lattice. In the DFT code each final energy had a search for lower electronic states with collinear spins, which doesn't try every magnetic order. There is no spin–orbit, zero-point or thermal term, and no vibrations were calculated. The free atom is in each method's lowest state, which needn't be the real atom's.", "search": "The learned potentials PET-MAD-S v1.6.0 and PET-OMat-S v1.0.0 (with D3) and a third one relaxed 594 random, grown and altered starts, some of them as deep as the lone adatom, and any that split or came within 4.3 Å of its periodic image was dropped. r²SCAN+rVV10 at 450 eV on a 1×1 k-mesh shifted off Γ began to relax 15 of their low structures, and went on with 3, of which 2 had the full settings. A potential also chose some of the relaxations' steps, but every structure here ends on DFT's own forces (at most 0.06 eV/Å, or 0.08 in the other relaxed methods). The lone adatom was relaxed from a structure that another search had found.", "definitions": "On the learned potentials most of this metal's clusters break bonds of this surface, so flat and heaped ones aren't compared. The energies are of the lowest structure that was met by relaxing clusters onto the surface, and include any reaction, so the binding against free atoms is only a lower bound. A positive binding is a gain.", "known_errors": "This method missed our own marks against measurements. In r²SCAN+rVV10, dimers' binding on metals had a median error of 47% (0.09 eV; always guessing the measured median gives 34%), too strong in 6 of 14, with the right sign in 10 of 11 changes over 0.1 eV. Lone atoms' binding, nearly all on metals, had a median error of 26% (0.53 eV; always guessing the measured median gives 15%), too strong in 21 of 26, with the right sign in 48 of 62 changes over 0.1 eV. Whether the flat cluster of six is the lower gave the observed wetting in 50 of 59 pairs, and wrongly said 'wets' in 9 and 'does not wet' in 0, while guessing that metals alone are wetted gets 50. No nitride, silica or passivated face was among these. A search of twice the effort from another seed, on 5 random pairs of this sort, ended over 0.1 eV lower for 3 of 10 structures and as much higher for 1 (by at most 0.6 eV, or 4% of that one's binding against free atoms).", "doubts": ["Some of these results are doubtful; see the notes after them."], "energies_eV": {"binding per atom, against lone adatoms": {"r²SCAN+rVV10": -0.93, "PBEsol": -1.14, "rev-vdW-DF2": -1.11}, "energy per atom over the bulk metal": {"r²SCAN+rVV10": 0.55, "PBEsol": 0.19, "rev-vdW-DF2": -0.22}, "binding per atom, against free atoms": {"r²SCAN+rVV10": 5.43, "PBEsol": 6.93, "rev-vdW-DF2": 6.98}}, "agreement_on_the_sign": {"binding per atom, against lone adatoms": "all 3 methods agree"}, "structures_in_r²SCAN+rVV10": {"surface_cell_ang": [[14.32, 0.0], [-7.16, 12.4]], "lowest": {"shape": "planar", "distances_between_neighbours_ang": [3.18, 3.21, 3.31], "each_atom's_nearest_in_the_slab_ang": ["O 2.11, O 2.11, O 2.12, O 2.12, O 2.14, O 2.16", "O 2.01, O 2.03, O 2.07, O 2.10, O 2.18", "O 2.09, O 2.11, O 2.15, O 2.15, O 2.17, O 2.21"], "heights_over_the_clean_slab's_highest_atom_but_H_ang": [-1.07, -1.12, -1.27], "slab_bonds_parted": {"In–In": 8, "In–O": 11}, "largest_move_of_a_slab_atom_but_H_ang": 3.29, "bader_charge_e": 5.63, "atoms'_Hirshfeld_moments_muB": [2.3, 2.3, -2.2], "moment_of_the_cell_muB": 2.6, "work_function_eV": 3.75, "binding_within_the_cluster_lifted_off_and_frozen_eV": 1.87, "binding_of_that_frozen_cluster_to_the_slab_eV": 14.43, "distance_to_its_periodic_image_ang": 11.0, "atoms_from_its_middle_ang": ["Mo -0.15 -1.87 0.08", "Mo 1.68 0.88 0.04", "Mo -1.52 0.99 -0.12"], "nearest_slab_atoms_ang": ["O 3.05 2.27 -0.45", "O 1.47 -0.92 -0.88", "O 0.16 2.09 -0.68", "O 3.40 -0.05 0.81", "O -1.75 -0.94 -0.94", "O -0.16 -3.72 -0.95", "O 1.43 -2.78 1.16", "O -1.75 -2.84 1.13", "O -2.03 2.92 0.68", "O -2.09 1.51 -2.13", "O -0.02 0.02 1.10", "O -3.43 0.40 0.83", "In -2.72 1.71 2.58", "In 1.44 -0.93 2.73", "In -3.42 -1.71 0.21", "In 1.35 -4.80 0.14", "In -0.16 2.29 -2.85", "In -1.90 -0.52 -3.05", "In 3.27 -2.04 -0.02", "In -0.45 4.19 -0.09", "In 5.03 1.31 0.33"]}}, "lone_adatom": {"binding_against_the_free_atom_eV": {"r²SCAN+rVV10": 6.36, "PBEsol": 8.07, "rev-vdW-DF2": 8.09}, "in_r²SCAN+rVV10": {"each_atom's_nearest_in_the_slab_ang": ["O 1.93, O 1.98, O 2.07, O 2.09, O 2.12, O 2.14"], "heights_over_the_clean_slab's_highest_atom_but_H_ang": [-0.97], "slab_bonds_parted": {"In–In": 4, "In–O": 4}, "largest_move_of_a_slab_atom_but_H_ang": 3.02, "bader_charge_e": 2.29, "atoms'_Hirshfeld_moments_muB": [1.5], "moment_of_the_cell_muB": 2.0, "highest_filled_and_lowest_empty_level_on_the_mesh_from_the_vacuum_eV": [-4.08, -4.01]}}, "free_atom's_unpaired_electrons": {"r²SCAN+rVV10": 6.0, "PBEsol": 6.0, "rev-vdW-DF2": 6.0, "HSE06+D3(BJ)": 6.0}, "bulk_metal_cohesive_energy_eV": {"r²SCAN+rVV10": 5.99, "PBEsol": 7.12, "rev-vdW-DF2": 6.76}, "clean_slab_in_r²SCAN+rVV10": {"band_edges_from_the_vacuum_on_a_3x3_mesh_through_Gamma_eV": [-6.5, -5.1]}, "other_runs": "Those of the lone adatom, the clean slab and the other references are in this pair's record of two atoms, and each smaller cluster's in its own.", "notes_on_the_results": {"doubts": ["The lone adatom lies 1.0 Å below the slab's highest atom but H, and so in the surface or a hollow of it.", "An atom of the lowest cluster of 2 lies 1.1 Å below the slab's highest atom but H, and so in the surface or a hollow of it.", "An atom of the lowest cluster lies 1.3 Å below the slab's highest atom but H, and so in the surface or a hollow of it.", "The cluster that the energies use lies wholly beneath the slab's top layer, so they say nothing of how the metal binds to this surface or wets it.", "On the learned potentials, bonds of the slab parted under 56% of the clusters of four that were let down on it. Such structures are many, so a lower one may well have been missed, for the lone adatom too.", "The program questioned the state or energy of the lone adatom in HSE06+D3(BJ) (gap_may_close) and the lowest cluster of 2 in HSE06+D3(BJ) (gap_may_close)."]}, "run_times": ["relaxations with a learned potential, and not DFT, 2 runs (123 atoms): 8 to 14 s each on one shared H100.", "search for a cluster's structures on the learned potential PET-MAD-S v1.6.0 (123 atoms): 1,003 s on 8 vCPUs (Intel Xeon).", "search for a cluster's structures on the learned potential PET-OMat-S v1.0.0 (123 atoms): 1,114 s on 8 vCPUs (AMD EPYC).", "r²SCAN+rVV10 points of a first look at a cluster, in the DFT code, 2 runs (123 atoms): 775 to 1,138 s each on 8 vCPUs (AMD EPYC 9755, Intel Xeon).", "r²SCAN+rVV10 points of a first look at a cluster (first steps chosen on PET-MAD-S v1.6.0, corrected to them), in the DFT code (123 atoms): 1,782 s on 8 vCPUs (AMD EPYC 9755).", "r²SCAN+rVV10 points of a first look at a cluster (first steps chosen on PET-OMat-S v1.0.0, corrected to them), in the DFT code (123 atoms): 1,122 s on 8 vCPUs (AMD EPYC 9755).", "r²SCAN+rVV10 points of a first look at a cluster, in the DFT code, 4 runs (123 atoms): 25 to 41 s each on one H100.", "r²SCAN+rVV10 points that relax a cluster (first steps chosen on PET-MAD-S v1.6.0, corrected to them), in the DFT code (123 atoms): 2,254 s on 8 vCPUs (AMD EPYC 9755).", "r²SCAN+rVV10 points that relax a cluster, with the search for lower states (first steps chosen on PET-MAD-S v1.6.0, corrected to them), in the DFT code (123 atoms): 6,089 s on 16 vCPUs (Intel Xeon).", "search for a cluster's structures at the lone adatom's depth, on the learned potential PET-MAD-S v1.6.0, 2 runs (123 atoms): 359 to 543 s each on 16 vCPUs (AMD EPYC).", "search for a cluster's structures at the lone adatom's depth, on the learned potential PET-OMat-S v1.0.0, 2 runs (123 atoms): 271 to 346 s each on 16 vCPUs (AMD EPYC).", "r²SCAN+rVV10 points of a first look at a cluster (first steps chosen on PET-MAD-S v1.6.0, corrected to them), in the DFT code, 4 runs (123 atoms): 38 to 60 s each on one H100.", "r²SCAN+rVV10 points of a first look at a cluster (first steps chosen on PET-OMat-S v1.0.0, corrected to them), in the DFT code, 3 runs (123 atoms): 26 to 33 s each on one H100.", "r²SCAN+rVV10 points that relax a cluster (first steps chosen on PET-OMat-S v1.0.0, corrected to them), in the DFT code (123 atoms): 24 s on one H100.", "r²SCAN+rVV10 points that relax a cluster (first steps chosen on PET-MAD-S v1.6.0, corrected to them), in the DFT code (123 atoms): 18 s on one H100.", "r²SCAN+rVV10 points that relax a cluster, with the search for lower states (first steps chosen on PET-OMat-S v1.0.0, corrected to them), in the DFT code (123 atoms): 71 s on one H100.", "PBEsol points that relax a cluster, with the search for lower states (first steps chosen on PET-OMat-S v1.0.0, corrected to them), in the DFT code (123 atoms): 104 s on one H100.", "rev-vdW-DF2 points that relax a cluster, with the search for lower states (first steps chosen on PET-OMat-S v1.0.0, corrected to them), in the DFT code (123 atoms): 132 s on one H100.", "r²SCAN+rVV10 single points of a cluster lifted off its slab, with the search for lower states, in the DFT code (3 atoms): 15 s on one H100."]}